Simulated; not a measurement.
{"series": "Adsorption of OH on hydroxylated (0001) faces of semiconductors", "what_changes": "the compound", "about": "These values are gathered from the members' own records, and the series may have further members that aren't given here. A pair of members is compared in the methods that have both. The methods disagree on it if two put it in opposite orders, each by more than any stated margin, and it's otherwise too close to tell if one is within that margin. Signs are counted likewise. A percentage is null where the mean size is within the margin. Agreement between methods doesn't show that they're right.", "quantities": [{"quantity": "adsorption energy, in eV", "methods_and_checks": ["Plane-wave PAW DFT, with one adsorbate in a periodic slab's cell. A learned potential proposed the poses, r²SCAN+rVV10 relaxed the best, and the other functionals took its lowest structure, which they relaxed again on metals and left as it was elsewhere, so another form may be lower in them. Each value is for the lowest structure found in which the adsorbate stays whole, counted from the clean slab and the free adsorbate, and is negative for binding. A member that reacted in every start, or in effect in its lowest structure, is missing. Reactions weren't searched for and no barrier was calculated, so a member with no remark on a lower product may be only metastable too. Members can also differ in their cell, as each one's coverage shows, and unlike surfaces in their slab's thickness and in how fully they're ended."], "members": [{"member": "4H-SiC(0001), with one OH on each top Si atom", "note": "1.0 per nm²; hydrogen-bonded; on a denser k-mesh than usual; this state may have a partly filled band, so its energy may depend more than usual on the coverage; the search also met a lower product of a reaction, at -0.65 eV in r²SCAN+rVV10; that product may have a partly filled band, so its energy may depend more than usual on the coverage; its class is unchecked against measurements; its own record has a doubt", "r²SCAN+rVV10": -0.51, "rev-vdW-DF2": -0.89, "RPBE-D3": -0.5}, {"member": "GaN(0001), with OH on three in four of the top Ga atoms and H₂O on the rest", "note": "1.0 per nm²; O bonded to the surface's Ga at 2.02 Å, with 2 O–H bonds of the slab opened, reaching below the outermost atoms; counted from a metastable form of the clean slab; this state may have a partly filled band, so its energy may depend more than usual on the coverage; the search also met a lower product of a reaction, at -0.79 eV in r²SCAN+rVV10; its class is unchecked against measurements; its own record has a doubt", "r²SCAN+rVV10": -0.68, "rev-vdW-DF2": -0.94, "RPBE-D3": -0.51, "HSE06-D3": 0.1}, {"member": "hydroxylated wurtzite ZnO(0001), with 5.6 bridging OH per nm²", "note": "0.9 per nm²; O bonded to the surface's Zn at 2.07 Å, with 2 Zn–O bonds of the slab opened; on a denser k-mesh than usual; this state may have a partly filled band, so its energy may depend more than usual on the coverage; its class is unchecked against measurements; its own record has a doubt", "r²SCAN+rVV10": -1.76, "rev-vdW-DF2": -1.94, "RPBE-D3": -1.77}], "agreement": {"margin": 0.05, "all methods": {"on_each_member's_sign": {"agree": 2, "disagree": 1}, "on_each_pair's_order": {"agree": 2, "disagree": 0, "too_close_to_tell": 1}}, "rev-vdW-DF2 against r²SCAN+rVV10": {"on_each_member's_sign": {"agree": 3, "disagree": 0}, "on_each_pair's_order": {"agree": 2, "disagree": 0, "too_close_to_tell": 1}, "mean_difference": -0.273, "mean_absolute_difference_as_percent_of_the_mean_size": 27.8, "mean_absolute_difference_in_changes_between_members_as_percent_of_their_mean_size": 16.0}, "RPBE-D3 against r²SCAN+rVV10": {"on_each_member's_sign": {"agree": 3, "disagree": 0}, "on_each_pair's_order": {"agree": 2, "disagree": 0, "too_close_to_tell": 1}, "mean_difference": 0.0567, "mean_absolute_difference_as_percent_of_the_mean_size": 6.4, "mean_absolute_difference_in_changes_between_members_as_percent_of_their_mean_size": 14.4}}}]}